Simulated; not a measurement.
{"material": "Fddd TiGe₂(010) on P6₃/mmc SrCuAs(0001)", "family": "metals on semiconductors and insulators", "design": {"substrate": "SrCuAs", "film": "TiGe2", "fit": 1}, "method": "One abrupt interface between two stoichiometric slabs in vacuum, at 0 K, with the film strained to the substrate. Indices are on the axes of each space group's standard setting. Each crystal was relaxed beforehand in r²SCAN+rVV10 in VASP. The learned potential PET-MAD ranked its faces and endings, and with D3 chose the arrangement, and but for magnetic metals and some other magnets set the film's thinning and inner displacements and each slab's far face, which DFT holds as they are. r²SCAN+rVV10 in our DFT code (PAW, 480 eV, dipole correction) relaxed up to 6 Å on each side of the interface, and the same atoms of each slab alone, for up to three pairs of endings. The values are those of the pair with the highest work of separation less the cost of its two cuts, which is the potential's less what the bare slabs gain in DFT. Band edges are those of the unstrained bulk crystals in HSE06, plus any spin–orbit shift from r²SCAN in VASP, lined up by the atoms' potentials in each slab's middle, and followed to the interface along any field there.", "check_against_measurements": {"summary": "The barriers were compared with published measurements on 249 pairs, whatever face was measured and with a pair's two barriers related by its measured gap, and were 0.45 eV off for electrons and 0.53 for holes (root mean square), with the largest misses on wide gaps. Their differences between two substrates under one metal beat predicting none, though for electrons only narrowly without the gaps of over 5 eV, but those between two metals on one substrate didn't: they were 0.44 eV off against 0.38, though 70% of those measured at 0.2 eV or more had the right sign. The works were compared with those of 62 pairs, mostly from liquid drops on ceramics or glass and then raised by 28% (the median by which the solid metals' calculated surface energies exceed their liquids' measured surface tensions), and were 0.76 J/m² too high on average, most of all on nitrides, SiC and diamond, and their differences were worse than predicting none (1.04 against 0.54 J/m²). The dipole is unchecked. Where two metals' barriers were calculated to differ by 0.65 eV or more, the measured difference was typically a third of that, so a ranking of metals is the calculation's, and may not hold in real contacts. The 25 electron barriers that were calculated at 0.6 eV or less, with 1.5 eV or more for holes, were 0.5 eV too low on average. About a fifth of the library was added after this comparison: most of its magnets, ordered alloys and semimetals, every crystal of over 24 atoms, and those with Pr, Nd or a noble gas. Eleven electron barriers with those metals, seven of them Cr's, were then 0.77 eV off, or 0.43 without Cr on BN, which was 2.2 eV too low. Three more were stopped unfinished.", "properties": {"electron barrier": {"bar": "missed, with an error in a change of substrate of 0.63 eV, against a bar of 0.40 and 1.31 for predicting no change", "least_change_taken_as_resolved": "0.65 eV"}, "hole barrier": {"bar": "missed, with an error in a change of substrate of 0.80 eV, against a bar of 0.40 and 1.71 for predicting no change", "least_change_taken_as_resolved": "0.8 eV"}}, "failed": {"a barrier's change between two metals on one substrate": "an error of 0.44 eV, against a bar of 0.40 and 0.38 for predicting no change", "work of separation": "an error in a change of 1.04 J/m², against a bar of 0.45 and 0.54 for predicting no change"}}, "known_limit": "Against measurements of liquid metals on crystals with a gap, this method's works of separation did worse than predicting no change. They are those of ideal, clean faces, and can be many times the measured ones, above all on diamond, SiC and nitrides.", "warnings": ["Nothing tests how far the two crystals would react in time, or whether this interface could be grown. Other faces, endings or oxygen contents can give very different values."], "caution": "Some of these results are doubtful; see the notes after them.", "substrate": {"formula": "SrCuAs", "space_group": "P6_3/mmc", "lattice_lengths_A": [4.242, 4.242, 8.512], "face": "(0001)", "cells_in_the_ending": 2, "outer_planes_before_relaxing": "Sr, Cu₂As₂ at 2.1 Å", "on_the_relaxed_bare_face": "each element's outermost atom lies at a depth of 0.0 Å for Sr, 1.7 Å for As and 1.7 Å for Cu", "hse06_gap_eV": 0.52, "r2scan_rvv10_gap_without_spin_orbit_coupling_eV": 0.11, "spin_orbit_coupling_included": true, "bare_ionisation_energy_eV": 2.02, "bare_electron_affinity_eV": 1.5}, "film": {"formula": "TiGe2", "space_group": "Fddd", "lattice_lengths_A": [5.016, 8.589, 8.74], "face": "(010)", "cells_in_the_ending": 1, "outer_planes_before_relaxing": "Ge, Ti at 0.7 Å, Ge at 1.4 Å, Ge at 2.1 Å", "on_the_relaxed_bare_face": "each element's outermost atom lies at a depth of 0.0 Å for Ge and 0.8 Å for Ti", "note": "The lattice lengths are the unstrained crystal's, and the bare levels the strained film's.", "bare_work_function_eV": 4.74}, "fit": "3 cells of TiGe₂(010) on 4 of SrCuAs(0001), with [001] along [11-20], in 62.3 Å² and 126 atoms; the film is strained by −2.3% and −2.9% in the plane and +1.5% along its normal", "values": {"electron_barrier_eV": 0.8, "hole_barrier_eV": -0.27, "work_of_separation_J_per_m2": 1.1, "shortest_distance_across_A": 3.13, "interface_dipole_eV": 2.44}, "standard_errors": {"electron_barrier_eV": 0.27, "hole_barrier_eV": 0.27, "interface_dipole_eV": 0.27}, "definitions": {"electron_barrier_eV": "The substrate's conduction edge less the Fermi level.", "hole_barrier_eV": "The Fermi level less the substrate's valence edge.", "work_of_separation_J_per_m2": "The energy to part the interface into two relaxed slabs, with the film still strained.", "shortest_distance_across_A": "The shortest distance between an atom of the substrate and one of the film.", "interface_dipole_eV": "How far joining raises the film's levels against the substrate's, from where a common vacuum level puts them.", "standard_errors": "Rough allowances for tied endings, a field in a slab, charge in r²SCAN's bands or a semimetal's gap on the k-mesh. They aren't statistical, and leave out the method's own error."}, "search": ["the learned potential PET-MAD, with D3's dispersion, relaxed 30 placings, and has a work of separation of 1.13 J/m² for this one", "SrCuAs(0001) is made neutral by a partly filled outer plane, and ends, before relaxing and in 2 cells of its face, in Sr, Cu₂As₂ at 2.1 Å", "TiGe₂ ends, before relaxing and in one cell of its face, in Ge, Ti at 0.7 Å, Ge at 1.4 Å, Ge at 2.1 Å"], "other_endings": [], "bonding": "shortest distance across 3.13 Å (Ge–Sr, the film's atom first); contacts within 1.17 times their covalent radii and 0.7 Å of both atoms' shortest: Ge–Sr 9.6 per nm² at 3.13–3.65 Å, Ti–Sr 3.2 per nm² at 3.61–3.62 Å", "structure": {"cell_A": [[-8.484, 0.0, 0.0], [4.242, -7.347, 0.0], [0.0, 0.0, 53.76]], "symbols": "Sr Cu As Cu As Sr Sr Cu As Cu As Sr Sr Cu As Cu As Sr Sr Cu As Cu As Sr Sr Cu As Cu As Sr Sr Cu As Cu As Sr Sr Cu As Cu As Sr Sr Cu As Cu As Sr Sr Cu As Cu As Sr Sr Cu As Cu As Sr Sr Cu As Cu As Sr Sr Cu As Cu As Sr Ge Ti Ge Ge Ti Ge Ge Ti Ge Ge Ti Ge Ge Ti Ge Ge Ti Ge Ge Ti Ge Ge Ti Ge Ge Ti Ge Ge Ti Ge Ge Ti Ge Ge Ti Ge Ge Ti Ge Ge Ti Ge Ge Ti Ge Ge Ti Ge Ge Ti Ge Ge Ti Ge", "substrate_atoms": 72, "positions_from_the_learned_potential_A": [[-6.3, -3.64, 7.31], [-2.18, -1.26, 9.01], [-0.03, -2.46, 8.99], [-4.19, -4.87, 9.14], [-2.11, -6.12, 9.13], [2.11, -3.68, 11.21], [-2.11, -3.67, 11.18], [-0.0, -2.45, 13.31], [-2.12, -1.22, 13.31], [-2.12, -6.12, 13.31], [-4.24, -4.9, 13.31], [2.12, -3.67, 15.43], [-2.12, -3.67, 15.43], [-2.12, -1.22, 17.56], [-0.0, -2.45, 17.56], [-4.24, -4.9, 17.56], [-2.12, -6.12, 17.56], [2.12, -3.67, 19.69], [-2.12, -3.67, 19.69], [-0.0, -2.45, 21.82], [-2.12, -1.22, 21.82], [-2.12, -6.12, 21.82], [-4.24, -4.9, 21.82], [2.12, -3.67, 23.95], [-2.12, -3.67, 23.95], [-2.12, -1.22, 26.07], [-0.0, -2.45, 26.07], [-4.24, -4.9, 26.07], [-2.12, -6.12, 26.07], [2.1, -3.68, 28.26], [-2.11, -3.67, 28.23], [0.04, -2.43, 30.4], [-2.11, -1.22, 30.29], [-2.17, -6.15, 30.31], [-4.25, -4.9, 30.26], [-2.24, -3.63, 32.3], [-4.18, -7.31, 7.31], [-0.06, -4.93, 9.01], [2.1, -6.14, 8.99], [-6.31, -1.19, 9.14], [-4.24, -2.44, 9.13], [-0.01, -0.01, 11.21], [0.01, -7.34, 11.18], [2.12, -6.12, 13.31], [-0.0, -4.9, 13.31], [-4.24, -2.45, 13.31], [-6.36, -1.22, 13.31], [0.0, 0.0, 15.43], [-4.24, -0.0, 15.43], [-0.0, -4.9, 17.56], [2.12, -6.12, 17.56], [-6.36, -1.22, 17.56], [-4.24, -2.45, 17.56], [0.0, 0.0, 19.69], [-4.24, -0.0, 19.69], [2.12, -6.12, 21.82], [-0.0, -4.9, 21.82], [-4.24, -2.45, 21.82], [-6.36, -1.22, 21.82], [0.0, 0.0, 23.95], [-4.24, -0.0, 23.95], [-0.0, -4.9, 26.07], [2.12, -6.12, 26.07], [-6.36, -1.22, 26.07], [-4.24, -2.45, 26.07], [-0.01, -0.0, 28.26], [0.01, -7.33, 28.23], [2.16, -6.09, 30.4], [-0.01, -4.9, 30.38], [-4.29, -2.47, 30.23], [-6.37, -1.22, 30.26], [-4.26, -0.09, 32.3], [-3.31, -6.81, 46.45], [-5.44, -3.12, 45.68], [0.91, -1.91, 45.13], [-5.45, -0.67, 44.5], [-3.33, -6.8, 43.58], [-5.45, -3.12, 42.9], [0.91, -1.9, 42.22], [-5.45, -0.67, 41.49], [-3.33, -6.8, 40.76], [-5.45, -3.12, 40.02], [0.91, -1.9, 39.29], [-5.46, -0.67, 38.57], [-3.33, -6.8, 37.87], [-5.45, -3.12, 37.16], [-3.3, -4.34, 36.29], [-5.5, -0.74, 35.53], [-3.39, -6.82, 35.1], [-5.29, -3.21, 34.22], [0.93, -4.36, 46.45], [-1.2, -0.67, 45.68], [0.91, -6.8, 45.13], [3.03, -5.57, 44.5], [0.91, -4.35, 43.58], [-1.21, -0.67, 42.9], [0.91, -6.79, 42.22], [3.03, -5.57, 41.49], [0.91, -4.35, 40.76], [-1.21, -0.67, 40.02], [0.91, -6.8, 39.3], [3.03, -5.57, 38.56], [0.91, -4.34, 37.86], [-1.21, -0.68, 37.17], [0.91, -1.9, 36.35], [3.03, -5.56, 35.73], [0.96, -4.33, 35.08], [-1.39, -0.57, 34.26], [-3.31, -1.91, 46.45], [-1.2, -5.57, 45.68], [-3.33, -4.36, 45.13], [-1.21, -3.12, 44.5], [-3.33, -1.9, 43.58], [-1.21, -5.57, 42.9], [-3.33, -4.35, 42.22], [-1.21, -3.12, 41.49], [-3.33, -1.9, 40.76], [-1.21, -5.57, 40.02], [-3.33, -4.35, 39.3], [-1.21, -3.13, 38.58], [-3.33, -1.9, 37.92], [-1.21, -5.57, 37.21], [0.89, -6.81, 36.29], [-1.16, -3.05, 35.53], [-3.34, -1.9, 35.23], [-1.22, -5.58, 34.5]], "relaxed_positions_A": [[-6.3, -3.64, 7.31], [-2.18, -1.26, 9.01], [-0.03, -2.46, 8.99], [-4.19, -4.87, 9.14], [-2.11, -6.12, 9.13], [2.11, -3.68, 11.21], [-2.11, -3.67, 11.18], [0.0, -2.45, 13.31], [-2.12, -1.22, 13.31], [-2.12, -6.12, 13.31], [-4.24, -4.9, 13.31], [2.12, -3.67, 15.43], [-2.12, -3.67, 15.43], [-2.12, -1.22, 17.56], [0.0, -2.45, 17.56], [-4.24, -4.9, 17.56], [-2.12, -6.12, 17.56], [2.12, -3.67, 19.69], [-2.12, -3.67, 19.69], [0.0, -2.45, 21.82], [-2.12, -1.22, 21.82], [-2.12, -6.12, 21.82], [-4.24, -4.9, 21.82], [2.12, -3.67, 23.95], [-2.12, -3.67, 23.95], [-2.12, -1.22, 26.07], [0.0, -2.45, 26.07], [-4.24, -4.9, 26.07], [-2.12, -6.12, 26.07], [2.1, -3.68, 28.27], [-2.1, -3.68, 28.25], [0.01, -2.39, 30.45], [-2.11, -1.22, 30.29], [-2.18, -6.14, 30.36], [-4.23, -4.91, 30.29], [-2.23, -3.63, 32.36], [-4.18, -7.31, 7.31], [-0.06, -4.93, 9.01], [2.1, -6.14, 8.99], [-6.31, -1.19, 9.14], [-4.24, -2.44, 9.13], [-0.01, -0.01, 11.21], [0.01, -7.34, 11.18], [2.12, -6.12, 13.31], [0.0, -4.9, 13.31], [-4.24, -2.45, 13.31], [-6.36, -1.22, 13.31], [0.0, 0.0, 15.43], [-4.24, 0.0, 15.43], [0.0, -4.9, 17.56], [2.12, -6.12, 17.56], [-6.36, -1.22, 17.56], [-4.24, -2.45, 17.56], [0.0, 0.0, 19.69], [-4.24, 0.0, 19.69], [2.12, -6.12, 21.82], [0.0, -4.9, 21.82], [-4.24, -2.45, 21.82], [-6.36, -1.22, 21.82], [0.0, 0.0, 23.95], [-4.24, 0.0, 23.95], [0.0, -4.9, 26.07], [2.12, -6.12, 26.07], [-6.36, -1.22, 26.07], [-4.24, -2.45, 26.07], [-0.01, -0.0, 28.27], [0.01, -7.34, 28.25], [2.13, -6.06, 30.45], [0.02, -4.9, 30.39], [-4.32, -2.47, 30.31], [-6.35, -1.23, 30.3], [-4.24, -0.09, 32.37], [-3.31, -6.82, 46.55], [-5.45, -3.13, 45.78], [0.91, -1.92, 45.24], [-5.46, -0.68, 44.6], [-3.33, -6.81, 43.68], [-5.46, -3.13, 43.01], [0.91, -1.91, 42.33], [-5.45, -0.68, 41.59], [-3.33, -6.81, 40.86], [-5.45, -3.13, 40.13], [0.91, -1.91, 39.38], [-5.46, -0.68, 38.7], [-3.34, -6.81, 37.94], [-5.44, -3.13, 37.21], [-3.31, -4.37, 36.36], [-5.49, -0.74, 35.61], [-3.38, -6.85, 35.17], [-5.34, -3.13, 34.29], [0.93, -4.37, 46.55], [-1.2, -0.68, 45.78], [0.91, -6.81, 45.24], [3.03, -5.58, 44.6], [0.91, -4.36, 43.68], [-1.21, -0.68, 43.01], [0.91, -6.81, 42.33], [3.03, -5.58, 41.59], [0.91, -4.36, 40.86], [-1.21, -0.68, 40.13], [0.91, -6.81, 39.38], [3.03, -5.58, 38.67], [0.92, -4.36, 37.94], [-1.22, -0.68, 37.22], [0.91, -1.91, 36.44], [3.03, -5.58, 35.66], [0.96, -4.31, 35.16], [-1.31, -0.68, 34.32], [-3.31, -1.92, 46.55], [-1.2, -5.58, 45.78], [-3.33, -4.37, 45.24], [-1.21, -3.13, 44.6], [-3.33, -1.91, 43.68], [-1.21, -5.58, 43.01], [-3.33, -4.36, 42.33], [-1.21, -3.13, 41.59], [-3.33, -1.91, 40.86], [-1.21, -5.58, 40.13], [-3.33, -4.36, 39.38], [-1.21, -3.14, 38.7], [-3.33, -1.91, 38.01], [-1.21, -5.58, 37.29], [0.89, -6.8, 36.36], [-1.17, -3.08, 35.62], [-3.33, -1.91, 35.35], [-1.22, -5.58, 34.59]], "largest_force_eV_per_A": 0.028}, "notes_on_the_results": {"warnings": ["Alone, the slab of SrCuAs has states deep in its gap, as a face that isn't fully reconstructed does. Its bare levels, the dipole and the work may therefore be far from a real surface's, and so may the line-up where the crystals hardly bond.", "The Fermi level has reached r²SCAN's own valence band, whose carriers hold it back, so the barriers are less sure. The edges are read just behind the relaxed atoms.", "A negative barrier's size isn't reliable, since the edges were corrected after the charge had settled, and the k-mesh misses the band's extremum. It means that there is little or no barrier, and that the other is about the gap."]}, "run_times": ["structure search with the learned potential PET-MAD and D3 (126 atoms): 182 s on 16 vCPUs (AMD EPYC).", "r²SCAN+rVV10 potentials and edges of a bulk crystal in our DFT code (6 atoms): 8 s on 16 vCPUs (AMD EPYC).", "HSE06 band edges of a bulk crystal in our DFT code (6 atoms): 10 s on 16 vCPUs (AMD EPYC).", "r²SCAN+rVV10 relaxation of a slab in our DFT code, 2 runs (72 to 126 atoms): 387 to 3,541 s each on 16 vCPUs (AMD EPYC, Intel Xeon).", "r²SCAN+rVV10 single point of a slab in our DFT code, 2 runs (72 to 126 atoms): 1,366 to 4,443 s each on 16 vCPUs (AMD EPYC, Intel Xeon).", "r²SCAN+rVV10 relaxation of a slab in our DFT code (54 atoms): 62 s on 16 vCPUs (Intel Xeon).", "r²SCAN+rVV10 single point of a slab in our DFT code (54 atoms): 49 s on 16 vCPUs (Intel Xeon)."]}